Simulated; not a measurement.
{"formula": "K3ScP2", "space_group": "Ibam", "property": "lattice thermal conductivity", "of": {"temperature_K": 300}, "method": {"name": "the phonons' Boltzmann equation with three-phonon, four-phonon and isotope scattering, and wave-like tunnelling between branches, on forces from r²SCAN+rVV10", "program": "The DFT code, phono3py 4.13 and FourPhonon 1.3, with our own scripts for the force constants", "known_error": "In our test of r²SCAN near 300 K on 44 crystals that are bonded in three dimensions, it lay typically 13% above single crystals' measured values and 50% above polycrystals', and one in ten was off by a factor of 2."}, "notes": ["The crystal is taken as perfectly ordered, and any mixing of its elements on one kind of site, as in a solid solution, would usually lower the conductivity, and greatly if their masses differ widely.", "The conductivity is a mean over directions, for the perfect lattice as it is at 0 K, whether or not that survives to this temperature.", "The force constants were fitted to the forces in 118 randomly displaced supercells, with Born charges found by perturbation theory with r²SCAN.", "The strongest bonds set the cubic forces' share, which says little of a loosely held atom.", "The carriers' medians are weighted by the heat that each mode carries, and that of the free path needn't be the product of the other two. These medians follow whichever modes still carry the heat, so more scattering can raise them.", "Branches are counted from the lowest at each wavevector.", "The phonons' mesh has 810 wavevectors, and a listed mode's share of the heat is that of all its equivalent wavevectors together. The modes nearest Γ also stand for the longer waves that the mesh misses, so their shares, and those of the lowest frequencies, depend on the mesh.", "Tunnelling between branches is in the conductivity, and is left out of the shares of the heat and of the medians.", "An element's sites are numbered in the order in which the structure lists them.", "Wavevectors q are in the reciprocal axes of the conventional cell.", "The remaining notes are on the crystal's structure and ground state.", "The gap in r²SCAN+rVV10 is typically 20 to 30% too narrow, by our tests."], "structure": {"cell": {"a": 7.683, "b": 14.488, "c": 6.727}, "sites": [["K", "4a", 0, 0, 0.25], ["K", "8j", 0.2097, 0.3115, 0], ["Sc", "4b", 0.5, 0, 0.25], ["P", "8j", 0.1855, 0.5944, 0]], "relaxed_in": "r²SCAN+rVV10", "starting_structure": "a guess, made by putting other elements into another crystal's structure, and relaxing or resizing it with learned potentials"}, "values": {"conductivity_W_per_m_K": 1.4, "conductivity_by_axis_W_per_m_K": {"a": 1.1, "b": 1.3, "c": 1.9}, "isotopically_pure_conductivity_W_per_m_K": 1.4, "conductivity_in_100_nm_grains_W_per_m_K": 1.1, "conductivity_by_axis_within_one_100_nm_grain_W_per_m_K": {"a": 0.84, "b": 0.97, "c": 1.6}, "frequency_below_which_heat_is_carried_in_100_nm_grains_cm-1": {"50%": 54, "90%": 189}, "percent_of_heat_by_the_lowest_three_branches_in_100_nm_grains": 51, "lattice_thermal_diffusivity_mm2_per_s": 1.1, "isochoric_heat_capacity_MJ_per_m3_K": 1.25, "heat_carriers": {"median_free_path_nm": 9.7, "median_speed_km_per_s": 2.1, "median_lifetime_ps": 5.0, "percent_of_heat_capacity_that_carries_half_the_heat": 1.5}, "frequency_below_which_heat_is_carried_cm-1": {"50%": 41, "90%": 174}, "percent_of_heat_by_frequency_cm-1": {"0 to 50": 58, "50 to 100": 19, "100 to 150": 9, "150 to 200": 6, "200 to 250": 2, "250 to 300": 2, "over 300": 4}, "percent_of_heat_by_branch": {"1": 20, "2": 22, "3": 19, "4": 1, "5": 2, "6": 2, "7 to 36": 34}, "modes_that_carry_the_most_heat": [{"branch": 3, "at": "q = (0, 1/5, 0)", "equivalent_wavevectors": 2, "frequency_cm-1": 20, "speed_km_per_s": 4.3, "lifetime_ps": 44, "percent_of_heat": 3.0}, {"branch": 3, "at": "q = (0, 0, 1/9)", "equivalent_wavevectors": 2, "frequency_cm-1": 28, "speed_km_per_s": 4.8, "lifetime_ps": 18, "percent_of_heat": 2.0}, {"branch": 3, "at": "q = (1/9, 0, 0)", "equivalent_wavevectors": 2, "frequency_cm-1": 19, "speed_km_per_s": 3.8, "lifetime_ps": 31, "percent_of_heat": 1.8}, {"branch": 3, "at": "q = (1/9, 1/5, 0)", "equivalent_wavevectors": 4, "frequency_cm-1": 28, "speed_km_per_s": 3.9, "lifetime_ps": 17, "percent_of_heat": 1.8}, {"branch": 2, "at": "q = (0, 1/5, 0)", "equivalent_wavevectors": 2, "frequency_cm-1": 12, "speed_km_per_s": 2.5, "lifetime_ps": 73, "percent_of_heat": 1.7}, {"branch": 2, "at": "q = (0, 1/5, 1/9)", "equivalent_wavevectors": 4, "frequency_cm-1": 18, "speed_km_per_s": 2.5, "lifetime_ps": 35, "percent_of_heat": 1.7}, {"branch": 1, "at": "q = (1/9, 0, 0)", "equivalent_wavevectors": 2, "frequency_cm-1": 12, "speed_km_per_s": 2.4, "lifetime_ps": 70, "percent_of_heat": 1.6}, {"branch": 2, "at": "q = (1/9, 0, 0)", "equivalent_wavevectors": 2, "frequency_cm-1": 12, "speed_km_per_s": 2.4, "lifetime_ps": 71, "percent_of_heat": 1.6}], "heat_capacity_weighted_anharmonic_linewidth_percent_of_frequency": 3.4, "cubic_forces_at_classical_thermal_displacements_percent_of_harmonic": 21, "four_phonon_percent_of_heat_carrying_phonons_scattering": 12, "tunnelling_percent_of_conductivity": 14}, "ground_state": {"method": "r²SCAN+rVV10", "program": "dft", "energy_above_hull_meV_per_atom": 0, "magnetic_order": "none"}, "notes_on_the_results": {"notes": ["The conductivity would be 13% higher without four-phonon scattering, and 1% lower in the relaxation-time approximation.", "Our own correction for the longest sound waves, which phono3py's mesh samples poorly, gives 10% of the conductivity.", "The grains' walls are taken to scatter every phonon. The conductivity in grains includes 0.20 W/(m K) of tunnelling, which was calculated again with the walls' scattering added to the modes' widths. The values by axis within one grain include tunnelling.", "Tunnelling isn't calculated again for the mean values without four-phonon scattering and with one isotope of each element, but is held at 0.20 W/(m K).", "By the fitted force constants, the lowest optical mode at Γ is 59 cm⁻¹, with 73% of its kinetic energy on K (73% on K2), 14% on P and 13% on Sc; and the lowest mode of the waves that double the cell, at q = (1/2, 1/2, 0), is 27 cm⁻¹, with 85% of its kinetic energy on K (51% on K2 and 34% on K1) and 15% on P. Under 40 cm⁻¹ the fit can be off by tens of cm⁻¹, and can hide a weak instability. A mode can be low because its atoms are heavy, so these shares needn't show which atom is held most loosely.", "A separate calculation of its harmonic spectrum, by frozen waves, found no imaginary mode at its own wavevectors."]}, "run_times": {"this_property": ["Drawing of randomly displaced supercells: 2 s on 4 vCPUs (AMD EPYC).", "r²SCAN+rVV10 single point, 122 runs: from 6 s (48 atoms, 4 k-points) to 45 s (60 atoms, 4 k-points) on 16 vCPUs, summing to 32 min.", "r²SCAN DFPT permittivity and Born charges with their ground state (12 atoms, 72 k-points, further k-points of its own for the field's response): 14 s on 16 vCPUs (AMD EPYC).", "phono3py and FourPhonon, phonon Boltzmann transport with three-phonon scattering and randomly sampled four-phonon processes, after a fit of force constants to given forces (12 atoms, 810 three-phonon q-points): 5.2 min on 16 vCPUs (AMD EPYC).", "Together these used 10 vCPU-hours."]}}